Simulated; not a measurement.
{"property": "ideal shear strength", "host": "NbC", "host_structure": "rock-salt", "load": "shear on (0 0 1) along [1 1 0]", "series": ["Ideal strengths of rock-salt NbC", "The ideal strength of rock-salt crystals in shear on (0 0 1) along [1 1 0]"], "definition": "The crystal's (0 0 1) planes, whose normal is z, are sheared evenly towards [1 1 0], which is x, with its atoms and the other five stresses relaxed. The ideal strength is the first peak of the true stress against the engineering strain, along a path that keeps the cell's periodicity and the symmetry that the load leaves. It is an upper bound for a crystal with no defects, and real ones usually fail far below it.", "method": "r²SCAN, PBEsol and RPBE each relaxed the crystal and followed its own path, in VASP 6.6.1 (a patched build), in a cell of 2 atoms with 6,859 k-points and Methfessel–Paxton smearing of 0.2 eV. All values are from plane waves to 600 eV and the PAW datasets Nb_sv_GW and C_GW_new. Stresses were corrected for the basis's Pulay stress. An optimiser of ours relaxed whatever the load's symmetry leaves free, until what was left should change the stress by about 1% or 0.02 GPa, though a point, even the peak, can be some 6% high where the crystal is about to give way. The highest point was then nudged, within that symmetry, and relaxed again more tightly. A fall of under 2% or 0.12 GPa isn't counted as a peak. The peak is the highest calculated point, so its strain can be off by half a step, and its stress can be about 2% low. The runs had no spin, and at the highest stress a start from parallel moments found no lower state. r²SCAN's path was tested near its highest stress, and further back if it was unstable there. The test took the phonons by finite displacements (Phonopy), at the 16 wavevectors of a supercell of 32 atoms with 192 k-points, and long waves in every direction from the elastic constants under that stress. It misses instabilities at other wavevectors, and any that has healed by that strain. Wavevectors are in the conventional cell's reciprocal vectors. There is no spin–orbit coupling, zero-point motion or temperature.", "known_errors": "On the cases calculated so far, the main method missed its check against published measurements, most of them taken from abstracts or at second hand: a crystal's lowest limit in shear differed from the stress at an indenter's first pop-in by 38% (1.9 GPa) at the median of 22 crystals, and was the higher in 12, and the order was right in 83% of the pairs whose measurements differ by over 30%. In a sample of cases, a finer k-mesh with less smearing moved most peaks by under 1%, but several metals' by up to 7%. Where a curve pauses, the mesh can also decide whether that pause counts as the first peak, and so change the value severalfold. Single points in a second code, our DFT code, on the same structures gave most peak stresses within 2%, and all over 1 GPa within 6%. A metal's first slope is less certain than its peak. ", "peak_stress_GPa": {"r2SCAN": 33.8, "PBEsol": 33.3, "RPBE": 30.9}, "agreement": "The methods span 2.9 GPa, or 9% of their mean size.", "strain_at_the_peak_percent": {"r2SCAN": 24.5, "PBEsol": 26.0, "RPBE": 24.5}, "how_the_path_ends": {"r2SCAN, PBEsol and RPBE": "The stress passes through a smooth peak."}, "earlier_instability": "In r²SCAN the path becomes unstable at about 18.6% strain and 29.7 GPa, which is 88% of its highest stress, by a soft phonon at q = (0.5, 0, 0.5). Beyond that the crystal would leave this path. It may fail there, or turn into a less symmetric form that carries more, which wasn't followed.", "peak_stress_over_modulus_under_this_load_r2SCAN": 0.187, "unstrained_crystal": {"space_group": "Fm-3m (225)", "conventional_cell_to_which_the_indices_refer": {"r2SCAN": {"a_ang": 4.482}, "PBEsol": {"a_ang": 4.451}, "RPBE": {"a_ang": 4.504}}, "modulus_under_this_load_from_the_elastic_constants_r2SCAN_GPa": 181, "the_same_from_a_parabola_through_the_path's_first_three_points_r2SCAN_GPa": 180, "structure_r2SCAN": {"cell_ang": [[1.585, 1.585, 2.241], [1.585, -1.585, 2.241], [3.169, 0.0, 0.0]], "atoms_ang": ["Nb 0.000 0.000 0.000", "C 3.169 0.000 2.241"]}}, "path_r2SCAN": {"columns": ["strain_percent", "stress_GPa", "energy_meV_per_atom", "volume_change_percent", "strain_along_z_percent", "the_Nb–C_bond_that_stretches_most_ang"], "rows": ["0.0 | 0.0 | 0.0 | 0.0 | 0.0 | 2.241", "1.4 | 2.53 | 1.2 | 0.0 | 0.0 | 2.241", "3.5 | 6.35 | 7.8 | 0.0 | 0.0 | 2.243", "7.0 | 12.6 | 31.2 | 0.0 | 0.1 | 2.249", "10.5 | 18.5 | 69.8 | 0.1 | 0.3 | 2.26", "14.0 | 24.0 | 122.8 | 0.2 | 0.6 | 2.276", "17.5 | 28.6 | 188.6 | 0.3 | 1.0 | 2.297", "21.0 | 32.1 | 264.9 | 0.5 | 1.7 | 2.326", "24.5 | 33.8 | 348.3 | 0.9 | 2.6 | 2.363", "28.0 | 33.3 | 433.4 | 1.4 | 3.7 | 2.407", "31.5 | 30.9 | 513.9 | 2.2 | 5.1 | 2.458"]}, "tests_of_stability_r2SCAN": {"columns": ["strain_percent", "lowest_phonon", "stiffness_of_the_softest_long_wave_GPa"], "rows": ["14.0 | 2.37 THz at q = (0, 0.5, -0.5) | 135.9", "17.5 | 1.34 THz at q = (0.5, 0, 0.5) | 103.9", "21.0 | 1.94i THz at q = (0.5, 0, 0.5) | 67.1", "24.5 | 4.60i THz at q = (0.5, 0.5, 0) | 11.6"]}, "path_PBEsol_strain_percent_and_stress_GPa": "0.0 0.0; 1.4 2.46; 3.5 6.16; 7.0 12.2; 10.5 17.9; 14.0 23.2; 17.5 27.7; 21.0 31.2; 24.5 33.2; 26.0 33.3; 28.0 33.0; 31.5 31.1", "path_RPBE_strain_percent_and_stress_GPa": "0.0 0.0; 1.4 2.33; 3.5 5.84; 7.0 11.6; 10.5 17.0; 14.0 22.0; 17.5 26.2; 21.0 29.4; 24.5 30.9; 28.0 30.5; 31.5 28.5", "at_the_highest_stress_r2SCAN": {"space_group": "C2/m (12)", "stresses_xx_yy_zz_yz_xz_xy_GPa_tension_positive": [0.0, -0.01, 0.02, 0.0, 33.8, 0.0], "bonds_in_the_cell_with_their_lengths_unstrained_and_here_ang": ["2 Nb–C: 2.24 to 2.36", "4 Nb–C: 2.24 to 2.22"], "structure": {"cell_ang": [[2.096, 1.598, 2.299], [2.096, -1.598, 2.299], [3.093, 0.0, 0.0]], "atoms_ang": ["Nb 0.000 0.000 0.000", "C 3.642 0.000 2.299"]}}, "run_times": ["r²SCAN relaxation of the crystal, in VASP (2 atoms): 243 s on 16 vCPUs (AMD EPYC).", "r²SCAN relaxations along the path, in VASP, 2 runs (2 atoms): 1,066 to 1,276 s each on 16 vCPUs (AMD EPYC).", "r²SCAN single point at the peak, and a trial of moments, in VASP (2 atoms): 555 s on 16 vCPUs (AMD EPYC).", "r²SCAN phonons and stiffness of the unstrained crystal, in VASP (32 atoms): 1,512 s on 32 vCPUs (AMD EPYC).", "r²SCAN phonons and stiffness of the strained crystal, in VASP, 4 runs (32 atoms): 5,165 to 6,307 s each on 32 vCPUs (AMD EPYC).", "PBEsol relaxation of the crystal, in VASP (2 atoms): 25 s on 16 vCPUs (AMD EPYC).", "PBEsol relaxations along the path, in VASP (2 atoms): 865 s on 16 vCPUs (AMD EPYC).", "RPBE relaxation of the crystal, in VASP (2 atoms): 37 s on 16 vCPUs (AMD EPYC).", "RPBE relaxations along the path, in VASP (2 atoms): 763 s on 16 vCPUs (AMD EPYC)."]}